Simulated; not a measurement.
{"material": "C2/c CaGa₄O₇(20-1) on R-3m Bi₂Te₃(0001)", "family": "junctions of semiconductors and insulators", "design": {"substrate": "Bi2Te3", "film": "CaGa4O7", "fit": 1}, "method": "One abrupt interface between two stoichiometric slabs in vacuum, at 0 K, with the film strained to the substrate. Indices are on the axes of each space group's standard setting. Each crystal was relaxed beforehand in r²SCAN+rVV10 in VASP. The learned potential PET-MAD ranked its faces and endings, and with D3 chose the arrangement, and but for magnetic metals and some other magnets set the film's thinning and inner displacements and each slab's far face, which DFT holds as they are. r²SCAN+rVV10 in our DFT code (PAW, 480 eV, dipole correction) relaxed up to 6 Å on each side of the interface, and the same atoms of each slab alone, for up to three pairs of endings. The values are those of the pair with the highest work of separation less the cost of its two cuts, which is the potential's less what the bare slabs gain in DFT. Band edges are those of the unstrained bulk crystals in HSE06, plus any spin–orbit shift, lined up by the atoms' potentials in each slab's middle, and followed to the interface along any field there. The spin–orbit shifts of Bi₂Te₃ are HSE06's own, on that build. They're how far the whole zone's edges move, against the mean potential, when the coupling is turned on. The spin–orbit shifts of CaGa₄O₇ are from r²SCAN in VASP.", "check_against_measurements": {"summary": "The valence offsets were compared with published measurements on 103 pairs, whatever face was measured, and the conduction offsets on 40, many of them derived from measured gaps. They were 0.91 and 0.93 eV off (root mean square). Half of the valence offsets were within 0.38 eV, but 19 missed by over 1 eV, and the worst by 3.9 eV. Sorted afterwards, those with a face that is said to be made neutral by a partly filled plane, or with a warning of a field, did no better than predicting no change, and those with a gap of over 6 eV were about 1.2 eV off. The work and the dipole are unchecked. About a fifth of the library was added after this comparison: most of its magnets, ordered alloys and semimetals, every crystal of over 24 atoms, and those with Pr, Nd or a noble gas.", "properties": {"valence offset": {"bar": "missed, with a mean error in a change of 0.92 eV, against a bar of 0.35 and 1.76 for predicting no change", "least_change_taken_as_resolved": "0.95 eV"}, "conduction offset": {"bar": "missed, with a mean error in a change of 0.70 eV, against a bar of 0.35 and 1.42 for predicting no change", "least_change_taken_as_resolved": "0.95 eV"}}}, "known_limit": "Our DFT code often warns that a k-mesh, which is shifted off Γ, lacks the crystal's symmetry. For 107 bulk crystals with that warning, the HSE06 gaps were within 0.1 eV of VASP's. Its effect on the slabs is untested.", "warnings": ["Nothing tests how far the two crystals would react in time, or whether this interface could be grown. Other faces, endings or oxygen contents can give very different values."], "caution": "Some of these results are doubtful; see the notes after them.", "substrate": {"formula": "Bi2Te3", "space_group": "R-3m", "lattice_lengths_A": [4.393, 4.393, 31.582], "face": "(0001)", "cells_in_the_ending": 1, "outer_planes_before_relaxing": "Te, Bi at 1.7 Å", "on_the_relaxed_bare_face": "each element's outermost atom lies at a depth of 0.0 Å for Te and 1.7 Å for Bi", "hse06_gap_eV": 0.08, "r2scan_rvv10_gap_without_spin_orbit_coupling_eV": 0.72, "spin_orbit_coupling_included": true, "bare_ionisation_energy_eV": 5.3, "bare_electron_affinity_eV": 5.21}, "film": {"formula": "CaGa4O7", "space_group": "C2/c", "lattice_lengths_A": [13.099, 9.117, 5.619], "face": "(20-1)", "cells_in_the_ending": 1, "outer_planes_before_relaxing": "Ga₂, O₂ at 0.6 Å, CaO₂ at 1.1 Å, O₂ at 1.6 Å (the cut goes through a plane of Ga₄, and leaves it partly filled, with Ga₂)", "on_the_relaxed_bare_face": "each element's outermost atom lies at a depth of 0.0 Å for O, 0.4 Å for Ca and 0.4 Å for Ga", "note": "The lattice lengths are the unstrained crystal's, and the bare levels the strained film's.", "hse06_gap_eV": 4.48, "r2scan_rvv10_gap_without_spin_orbit_coupling_eV": 3.27, "spin_orbit_coupling_included": true, "bare_ionisation_energy_eV": 7.4, "bare_electron_affinity_eV": 2.91}, "fit": "1 cell of CaGa₄O₇(20-1) on 4 of Bi₂Te₃(0001), with [1-12] along [1-210], in 66.9 Å² and 156 atoms; the film is strained by +2.1% and −3.6% in the plane and +0.8% along its normal", "values": {"valence_offset_eV": -1.18, "conduction_offset_eV": 3.22, "work_of_separation_J_per_m2": 0.08, "shortest_distance_across_A": 2.72, "interface_dipole_eV": 0.92, "alignment": "straddling (type I), with the lower conduction edge in Bi₂Te₃ and the higher valence edge in Bi₂Te₃"}, "standard_errors": {}, "definitions": {"valence_offset_eV": "The film's valence edge less the substrate's.", "conduction_offset_eV": "The film's conduction edge less the substrate's.", "work_of_separation_J_per_m2": "The energy to part the interface into two relaxed slabs, with the film still strained.", "shortest_distance_across_A": "The shortest distance between an atom of the substrate and one of the film.", "interface_dipole_eV": "How far joining raises the film's levels against the substrate's, from where a common vacuum level puts them."}, "search": ["the learned potential PET-MAD, with D3's dispersion, relaxed 32 placings, and has a work of separation of 0.11 J/m² for this one", "Bi₂Te₃ ends, before relaxing and in one cell of its face, in Te, Bi at 1.7 Å", "CaGa₄O₇ ends, before relaxing and in one cell of its face, in Ga₂, O₂ at 0.6 Å, CaO₂ at 1.1 Å, O₂ at 1.6 Å (the cut goes through a plane of Ga₄, and leaves it partly filled, with Ga₂)"], "other_endings": [], "bonding": "shortest distance across 2.72 Å (Ga–Te, the film's atom first); contacts within 1.17 times their covalent radii and 0.7 Å of both atoms' shortest: Ga–Te 1.5 per nm² at 2.72 Å", "structure": {"cell_A": [[8.786, 0.0, 0.0], [-4.393, 7.609, 0.0], [0.0, 0.0, 64.0]], "symbols": "Te Bi Te Bi Te Te Bi Te Bi Te Te Bi Te Bi Te Te Bi Te Bi Te Te Bi Te Bi Te Te Bi Te Bi Te Te Bi Te Bi Te Te Bi Te Bi Te Te Bi Te Bi Te Te Bi Te Bi Te Te Bi Te Bi Te Te Bi Te Bi Te Ga Ga O O O Ca O O O O Ga Ga Ga Ga O O O Ca O O O O Ga Ga Ga Ga O O O Ca O O O O Ga Ga Ga Ga O O O Ca O O O O Ga Ga Ga Ga O O O Ca O O O O Ga Ga Ga Ga O O O Ca O O O O Ga Ga Ga Ga O O O Ca O O O O Ga Ga Ga Ga O O O Ca O O O O Ga Ga", "substrate_atoms": 60, "positions_from_the_learned_potential_A": [[0.01, 0.0, 6.68], [2.2, 1.27, 8.38], [0.0, 2.54, 10.45], [0.0, 0.0, 12.48], [2.2, 1.27, 14.2], [0.0, 2.54, 17.22], [2.2, 3.8, 18.94], [2.2, 1.27, 20.97], [0.0, 2.54, 23.01], [2.2, 3.8, 24.73], [2.2, 1.27, 27.74], [-0.0, 2.54, 29.46], [4.39, 7.61, 31.53], [2.18, 1.29, 33.59], [0.03, 2.56, 35.36], [-2.19, 3.81, 6.68], [0.01, 5.08, 8.38], [-2.19, 6.34, 10.45], [-2.2, 3.8, 12.48], [-0.0, 5.07, 14.2], [-2.2, 6.34, 17.22], [-0.0, 7.61, 18.94], [-0.0, 5.07, 20.97], [-2.2, 6.34, 23.01], [-0.0, 7.61, 24.73], [0.0, 5.07, 27.74], [-2.2, 6.34, 29.46], [-2.16, 3.76, 31.51], [0.03, 5.08, 33.56], [-2.31, 6.34, 35.15], [4.4, 0.0, 6.68], [6.6, 1.27, 8.38], [4.4, 2.54, 10.45], [4.39, 0.0, 12.48], [6.59, 1.27, 14.2], [4.39, 2.54, 17.22], [6.59, 3.8, 18.94], [6.59, 1.27, 20.97], [4.39, 2.54, 23.01], [6.59, 3.8, 24.73], [6.59, 1.27, 27.74], [4.39, 2.54, 29.46], [4.4, 0.01, 31.54], [6.65, 1.25, 33.66], [4.42, 2.56, 35.26], [2.2, 3.81, 6.68], [4.4, 5.08, 8.38], [2.2, 6.34, 10.45], [2.2, 3.8, 12.48], [4.39, 5.07, 14.2], [2.2, 6.34, 17.22], [4.39, 7.61, 18.94], [4.39, 5.07, 20.97], [2.2, 6.34, 23.01], [4.39, 7.61, 24.73], [4.39, 5.07, 27.74], [2.2, 6.34, 29.46], [2.14, 3.79, 31.47], [4.33, 5.22, 33.46], [2.27, 6.3, 35.31], [5.28, 1.95, 56.27], [5.68, 4.78, 56.32], [5.27, 3.34, 57.32], [-1.38, 4.86, 55.87], [4.38, 5.73, 55.62], [-0.1, 2.74, 55.38], [6.76, 1.18, 55.59], [4.16, 1.09, 55.16], [2.04, 3.36, 54.86], [1.08, 0.87, 54.88], [2.6, 1.75, 54.33], [5.8, 0.27, 54.25], [-3.95, 6.92, 54.34], [-0.95, 5.49, 54.18], [0.68, 6.25, 53.98], [-0.64, 3.8, 53.48], [-2.49, 6.17, 53.34], [2.35, 4.77, 53.23], [3.28, 7.01, 53.31], [5.94, 1.34, 52.72], [3.0, 1.6, 52.53], [4.44, 4.07, 52.34], [4.57, 2.3, 51.9], [7.37, 0.52, 51.86], [5.67, 5.27, 51.82], [-0.32, 3.46, 51.74], [-0.19, 1.7, 51.32], [1.3, 4.12, 51.18], [-1.72, 4.42, 50.93], [1.91, 0.95, 50.66], [-3.66, 6.59, 50.66], [2.31, 7.2, 50.39], [4.87, 1.96, 50.13], [-0.81, 7.1, 49.95], [5.18, 0.24, 49.51], [3.75, 6.4, 49.48], [-1.26, 5.44, 49.44], [1.69, 3.99, 49.4], [3.29, 4.74, 48.97], [2.0, 2.27, 48.79], [0.17, 4.65, 48.52], [4.97, 3.28, 48.26], [-2.64, 5.25, 48.25], [4.2, 7.42, 47.98], [5.62, 0.14, 47.74], [7.08, 2.53, 47.54], [7.24, 0.78, 47.1], [-3.16, 6.56, 47.09], [-0.52, 3.77, 47.02], [2.26, 1.94, 47.0], [2.43, 0.19, 46.57], [3.88, 2.58, 46.37], [0.91, 2.91, 46.13], [0.14, 7.05, 45.85], [-1.04, 5.08, 45.86], [4.94, 5.68, 45.59], [7.5, 0.44, 45.32], [1.82, 5.58, 45.14], [3.41, 6.34, 44.71], [-2.42, 4.89, 44.67], [1.36, 3.93, 44.63], [4.32, 2.47, 44.6], [5.91, 3.23, 44.16], [4.62, 0.76, 43.98], [2.79, 3.13, 43.71], [7.6, 1.77, 43.45], [-0.02, 3.74, 43.44], [-1.96, 5.94, 43.22], [3.78, 6.21, 42.92], [0.91, 1.02, 42.83], [-3.38, 6.87, 42.39], [-0.57, 5.08, 42.32], [2.14, 2.18, 42.26], [4.95, 0.43, 42.2], [0.66, 6.27, 41.76], [6.52, 1.12, 41.55], [3.57, 1.39, 41.38], [2.71, 5.59, 40.78], [1.82, 3.32, 40.86], [-1.22, 4.16, 40.83], [-3.04, 6.57, 40.65], [4.41, 4.12, 40.13], [-2.74, 4.87, 39.98], [0.27, 3.44, 39.84], [3.73, 2.46, 39.86], [6.89, 1.02, 39.73], [-0.38, 1.93, 39.18], [3.1, 7.03, 39.18], [5.33, 1.71, 38.93], [0.85, 0.06, 38.74], [2.73, 1.65, 38.49], [0.83, 4.77, 38.74], [-2.2, 5.52, 38.32], [-0.03, 7.08, 36.93], [-0.45, 5.73, 38.03], [4.23, 1.14, 37.57]], "relaxed_positions_A": [[0.01, 0.0, 6.68], [2.2, 1.27, 8.38], [0.0, 2.54, 10.45], [0.0, 0.0, 12.48], [2.2, 1.27, 14.2], [0.0, 2.54, 17.22], [2.2, 3.8, 18.94], [2.2, 1.27, 20.97], [0.0, 2.54, 23.01], [2.2, 3.8, 24.73], [2.2, 1.27, 27.74], [0.0, 2.54, 29.46], [4.38, 7.62, 31.54], [2.19, 1.31, 33.58], [0.0, 2.57, 35.36], [-2.19, 3.81, 6.68], [0.01, 5.08, 8.38], [-2.19, 6.34, 10.45], [-2.2, 3.8, 12.48], [0.0, 5.07, 14.2], [-2.2, 6.34, 17.22], [0.0, 7.61, 18.94], [0.0, 5.07, 20.97], [-2.2, 6.34, 23.01], [0.0, 7.61, 24.73], [0.0, 5.07, 27.74], [-2.2, 6.34, 29.46], [-2.17, 3.78, 31.5], [0.02, 5.09, 33.56], [-2.31, 6.37, 35.18], [4.4, 0.0, 6.68], [6.6, 1.27, 8.38], [4.4, 2.54, 10.45], [4.39, 0.0, 12.48], [6.59, 1.27, 14.2], [4.39, 2.54, 17.22], [6.59, 3.8, 18.94], [6.59, 1.27, 20.97], [4.39, 2.54, 23.01], [6.59, 3.8, 24.73], [6.59, 1.27, 27.74], [4.39, 2.54, 29.46], [4.39, 0.01, 31.54], [6.62, 1.28, 33.64], [4.41, 2.58, 35.29], [2.2, 3.81, 6.68], [4.4, 5.08, 8.38], [2.2, 6.34, 10.45], [2.2, 3.8, 12.48], [4.39, 5.07, 14.2], [2.2, 6.34, 17.22], [4.39, 7.61, 18.94], [4.39, 5.07, 20.97], [2.2, 6.34, 23.01], [4.39, 7.61, 24.73], [4.39, 5.07, 27.74], [2.2, 6.34, 29.46], [2.14, 3.8, 31.47], [4.33, 5.26, 33.47], [2.24, 6.34, 35.31], [5.29, 1.94, 56.26], [5.68, 4.78, 56.31], [5.28, 3.34, 57.31], [-1.37, 4.85, 55.86], [4.39, 5.72, 55.61], [-0.09, 2.73, 55.37], [6.77, 1.18, 55.57], [4.17, 1.08, 55.15], [2.05, 3.36, 54.85], [1.09, 0.86, 54.87], [2.61, 1.74, 54.31], [5.8, 0.26, 54.24], [-3.95, 6.91, 54.32], [-0.94, 5.48, 54.16], [0.69, 6.24, 53.97], [-0.64, 3.8, 53.47], [-2.48, 6.16, 53.32], [2.36, 4.77, 53.22], [3.29, 7.0, 53.29], [5.95, 1.33, 52.71], [3.01, 1.59, 52.52], [4.44, 4.06, 52.33], [4.58, 2.29, 51.89], [7.38, 0.52, 51.85], [5.68, 5.26, 51.81], [-0.31, 3.46, 51.73], [-0.18, 1.7, 51.31], [1.31, 4.11, 51.17], [-1.71, 4.41, 50.92], [1.91, 0.95, 50.64], [-3.65, 6.59, 50.65], [2.32, 7.19, 50.38], [4.88, 1.95, 50.12], [-0.8, 7.09, 49.94], [5.19, 0.24, 49.5], [3.76, 6.39, 49.47], [-1.26, 5.43, 49.42], [1.7, 3.98, 49.39], [3.3, 4.74, 48.96], [2.01, 2.27, 48.77], [0.18, 4.64, 48.51], [4.98, 3.27, 48.25], [-2.63, 5.24, 48.24], [4.21, 7.41, 47.97], [5.63, 0.13, 47.72], [7.08, 2.52, 47.52], [7.24, 0.77, 47.09], [-3.16, 6.56, 47.07], [-0.51, 3.76, 47.01], [2.27, 1.94, 46.99], [2.43, 0.18, 46.56], [3.89, 2.58, 46.36], [0.91, 2.9, 46.11], [0.14, 7.04, 45.84], [-1.03, 5.07, 45.84], [4.95, 5.68, 45.57], [7.5, 0.44, 45.31], [1.83, 5.58, 45.13], [3.42, 6.33, 44.69], [-2.41, 4.88, 44.66], [1.37, 3.92, 44.61], [4.33, 2.47, 44.58], [5.92, 3.22, 44.15], [4.63, 0.75, 43.97], [2.8, 3.12, 43.7], [7.6, 1.76, 43.44], [-0.01, 3.73, 43.43], [-1.95, 5.94, 43.21], [3.79, 6.21, 42.91], [0.9, 1.02, 42.81], [-3.37, 6.87, 42.39], [-0.56, 5.08, 42.31], [2.15, 2.17, 42.26], [4.95, 0.42, 42.19], [0.67, 6.26, 41.75], [6.53, 1.11, 41.53], [3.58, 1.37, 41.37], [2.72, 5.59, 40.8], [1.84, 3.31, 40.83], [-1.2, 4.16, 40.81], [-3.03, 6.55, 40.65], [4.41, 4.11, 40.13], [-2.74, 4.86, 39.97], [0.29, 3.43, 39.83], [3.72, 2.46, 39.86], [6.89, 1.02, 39.71], [-0.37, 1.93, 39.16], [3.1, 7.02, 39.17], [5.34, 1.71, 38.92], [0.86, 0.05, 38.75], [2.73, 1.63, 38.48], [0.85, 4.75, 38.71], [-2.2, 5.51, 38.31], [-0.02, 7.07, 36.94], [-0.44, 5.73, 38.06], [4.24, 1.13, 37.59]], "largest_force_eV_per_A": 0.066}, "notes_on_the_results": {"warnings": ["Spin–orbit coupling may close or invert Bi₂Te₃'s gap, so its edges may be out by a few tenths of an eV.", "CaGa₄O₇'s bare levels, and so the dipole, are those of its partly filled plane, and may be far from a real surface's. So may the line-up, where the crystals hardly bond.", "The joined cell has rearranged, moving an atom of O in CaGa₄O₇ by 1.3 Å, and another search could end elsewhere.", "Alone, the slab of CaGa₄O₇ has rearranged, moving an atom of Ga by 2.2 Å. Its bare levels are that slab's, and the work is measured against it.", "The comparison with measurements had no search of the whole zone, and took every spin–orbit shift from r²SCAN, so it doesn't test how the edges of Bi₂Te₃ are found here."]}, "run_times": ["structure search with the learned potential PET-MAD and D3 (156 atoms): 761 s on 16 vCPUs (AMD EPYC).", "r²SCAN+rVV10 potentials and edges of a bulk crystal in our DFT code, 2 runs (5 to 24 atoms): 7 to 10 s each on 16 vCPUs (AMD EPYC).", "HSE06 band edges of a bulk crystal in our DFT code (5 atoms): 10 s on 16 vCPUs (AMD EPYC).", "HSE06 band edges of a bulk crystal in our DFT code (24 atoms): 11 s on 60 vCPUs (AMD EPYC).", "r²SCAN+rVV10 relaxation of a slab in our DFT code, 3 runs (60 to 156 atoms): 41 to 591 s each on 16 vCPUs (Intel Xeon).", "r²SCAN+rVV10 single point of a slab in our DFT code (156 atoms): 255 s on 60 vCPUs (Intel Xeon).", "r²SCAN+rVV10 single point of a slab in our DFT code, 2 runs (60 to 96 atoms): 53 to 147 s each on 16 vCPUs (AMD EPYC, Intel Xeon).", "HSE06 band edges of Bi₂Te₃, at listed points and over the zone, in our DFT code (5 atoms): 14 s on 16 vCPUs (AMD EPYC).", "HSE06 band edges of Bi₂Te₃ over the zone, without and with spin–orbit coupling, each started from r²SCAN, in our DFT code (5 atoms): 174 s on 16 vCPUs (Intel Xeon).", "HSE06 band edges of CaGa₄O₇, at listed points and over the zone, in our DFT code (24 atoms): 21 s on 16 vCPUs (AMD EPYC)."]}